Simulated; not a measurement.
{"property": "local vibrational modes of a defect", "host": "SiGe, ordered as zinc blende (the real alloy is random)", "formula": "SiGe", "defect": "B on a site of Ge paired with a vacancy of Si", "symbol": "B_Ge–v_Si", "charge": "-1", "space_group_of_the_host": "F-43m", "series": ["Local modes of B on a site of Ge paired with another defect, in SiGe, ordered as zinc blende (the real alloy is random)", "Local modes of B_Ge–v_Si in SiGe, ordered as zinc blende (the real alloy is random), by charge", "Local modes of B_Ge–v_Si(-1) across hosts"], "method": "Every value is calculated by DFT, and not measured, in the plane-wave PAW program VASP 6.6.1, and is in the meta-GGA r²SCAN unless it's under another method's name. The cell has 64 sites, on the lattice of r²SCAN in our DFT code, with a shifted 2×2×2 k-mesh, a cutoff of 500 eV and the PAW files B_GW, Ge_d and Si. Its charge has a uniform background, and its forces no correction for that. Each run began with a rough one in PBEsol, from neutral atoms, whose mismatch in charge can set off a BRMIX warning there. The form and spin that it starts from were the lowest at this charge in HSE06, in a search of many sites, shapes and spins in our DFT code, on an earlier build, in which this charge is stable for some Fermi levels. That leaves out states whose carrier spreads into the host's bands. Such a search misses a lower form in about 4% of cases. r²SCAN relaxed that start, and moved the light atom (B#1) by ±0.02 Å along three axes. The other force constants began as the perfect supercell's in r²SCAN, with guessed springs for new bonds. Those that a local mode needs were then calculated, by further moves along it, until at least 95% of it lay along calculated moves. That analysis is by our own code. To compare methods, r²SCAN, the screened hybrid HSE06 and the GGAs PBEsol and RPBE were each set to relax the defect in a cell of 64 sites with one k-point, and to move it there along the highest of those modes, up to three (only the highest of a degenerate set), allowing for a small change in their shape. All keep that one lattice. Each method's own would change its values. There is no dispersion term, spin–orbit coupling, temperature or zero-point expansion of the lattice.", "lab_check": "For modes of heavier atoms, r²SCAN passed a check against 45 measured lines in semiconductors, with none in an oxide. It found no mode for one. Its harmonic values of the rest were 2.0% off on average and 9% at worst, and its changes between defects in one host were 8% off, with the right sign in 269 of the 270 that were over 3%. HSE06 was about 2% off, and PBEsol and RPBE 3 to 4% too low. Over both H and heavier atoms, 45 isotope shifts were 4.6% off. Most of the measured lines were read in abstracts, reviews and tables, and no mode in a gap of the host's bands was among them.", "known_error": "No larger cell was tried in this host. In silicon, a cell of this size with this k-mesh mostly gave wavenumbers up to 3% lower than one of 216 sites, and another structure for H beside Pt or Ag. Harder PAW files at 950 eV changed 115 defects' modes by 0.5% on average and 7% at most. Moving every atom changed three defects' by at most 0.2%. A mode near a band's edge can count as local in one cell and not in another, and one can be missed if it's weakly localised, above all in a gap, or if it lies mostly on a displaced neighbour. Under 1,000 cm⁻¹ HSE06's values, which come from its forces, are now and then rough. ", "definitions": "A local mode here lies outside the perfect crystal's phonon bands (over 1% above their top, or in a gap and 2.5% clear of them), and has at least 30% of its kinetic energy on the light atoms and their neighbours. The defect's other atoms may have modes of their own, which are given apart, and only where they were calculated and lie over 2% above the bands. The point group is that of the atoms within about 3 Å of the defect, to 0.05 Å. Modes that it makes degenerate are given as one, at their mean, since the cell's shape and its k-points can split them, and can lower the point group too. Wavenumbers are harmonic unless they're called anharmonic, and are for each element's commonest isotope. Whether a mode shows in infrared absorption or Raman scattering isn't calculated. A light atom's force constants and own wavenumbers are with every other atom held, along its three principal axes, and aren't lines of a spectrum. Its quartiles are those of the wavenumbers among which its kinetic energy along that axis is shared once all atoms move. Inside the host's bands these are rough, since they rest mostly on the perfect crystal's force constants, and are no sharp lines. A small v is a vacancy.", "notes": ["The perfect host's force constants were calculated with the PAW file Ge_d_GW in place of Ge_d.", "In the search another spin lay within about 0.1 eV, so its spin is undecided.", "In r²SCAN an empty level lies only 0.06 eV above a filled one of the same spin, which can soften its modes too much.", "At this structure r²SCAN puts a net spin of 0 μB lower, by 0.03 eV, so this may not be its lowest state."], "structure_in_r²SCAN": {"shape": "One B lies 0.53 Å from a 4-fold site of Ge, with 3 Si at 2.03 Å. A 4-fold site of Si is empty, 2.93 Å from the B.", "point_group": "C3v", "atoms_Å": {"B#1": "0.000 0.000 0.000", "Si#2": "1.510 0.960 0.958", "Si#3": "-0.961 -1.511 0.957", "Si#4": "-0.960 0.958 -1.511", "Ge#5": "3.016 2.412 -0.306", "Ge#6": "-2.457 2.456 -0.297", "Ge#7": "-2.413 -3.018 -0.306", "Ge#8": "-2.411 -0.306 -3.016", "Ge#9": "-2.455 -0.297 2.456", "Ge#10": "0.295 2.454 2.457", "Ge#11": "3.008 -0.442 -2.982", "Ge#12": "0.440 -3.010 -2.983"}, "largest_force_left_eV/Å": 0.009}, "electrons_in_r²SCAN": {"net_spin_μB": 2, "moments_in_the_atoms'_spheres_μB": {"B#1": 0.1, "Ge#11": 0.2, "Ge#12": 0.2}, "least_gap_within_one_spin_at_the_k_point_eV": 0.06, "energies_of_other_net_spins_above_it_unrelaxed_with_64_sites_and_one_k_point_eV": {"0 μB, with every electron paired (opposed spins weren't tried, and may lie lower)": -0.03, "4 μB": 0.93}}, "top_of_the_host's_phonon_bands_in_r²SCAN": "416 cm⁻¹, from the force constants of a perfect cell of 216 sites.", "local_modes": [{"r²SCAN_wavenumber_cm⁻¹": 682, "degeneracy": 2, "split_in_this_cell_into_cm⁻¹": [684, 680], "lies": "64% above the host's phonon bands", "shares_of_its_kinetic_energy": {"B#1": 0.8, "Si#2": 0.07, "Si#3": 0.07, "Si#4": 0.07}, "isotopes_in_r²SCAN": [{"change": "¹⁰B in place of ¹¹B at B#1", "wavenumber_cm⁻¹": 709, "shift_cm⁻¹": 26.6}], "by_method_with_64_sites_and_one_k_point_cm⁻¹": {"r²SCAN": 686, "HSE06": 696, "PBEsol": 687, "RPBE": 693}, "methods'_range_as_%_of_their_mean": 1.5}, {"r²SCAN_wavenumber_cm⁻¹": 284, "degeneracy": 1, "lies": "in the gap between the host's phonon bands, from 244 to 345 cm⁻¹", "shares_of_its_kinetic_energy": {"B#1": 0.4, "Si#3": 0.12, "Si#2": 0.11, "Si#4": 0.11, "Ge#9": 0.07, "Ge#6": 0.06, "Ge#10": 0.06}, "moves_for_a_longest_of_1": {"B#1": "-0.57 0.57 0.59", "Si#2": "-0.05 0.23 0.24", "Si#3": "-0.23 0.05 0.24", "Si#4": "-0.23 0.23 0.08", "Ge#6": "0.10 -0.10 -0.05", "Ge#9": "0.10 -0.05 -0.10", "Ge#10": "0.05 -0.10 -0.10"}, "direction_of_B#1's_move": "1° from a ⟨111⟩ direction", "isotopes_in_r²SCAN": [{"change": "¹⁰B in place of ¹¹B at B#1", "wavenumber_cm⁻¹": 289, "shift_cm⁻¹": 5.0}], "by_method_with_64_sites_and_one_k_point_cm⁻¹": {"r²SCAN": 285, "HSE06": 292, "PBEsol": 272, "RPBE": 277}, "methods'_range_as_%_of_their_mean": 7.4}, {"r²SCAN_wavenumber_cm⁻¹": 272, "degeneracy": 2, "split_in_this_cell_into_cm⁻¹": [273, 272], "lies": "in the gap between the host's phonon bands, from 244 to 345 cm⁻¹", "shares_of_its_kinetic_energy": {"Si#4": 0.16, "Si#2": 0.16, "Si#3": 0.16, "B#1": 0.11, "Ge#8": 0.04, "Ge#5": 0.04, "Ge#7": 0.04, "Ge#6": 0.03, "Ge#10": 0.03, "Ge#9": 0.03}, "isotopes_in_r²SCAN": [{"change": "¹⁰B in place of ¹¹B at B#1", "wavenumber_cm⁻¹": 274, "shift_cm⁻¹": 1.4}], "by_method_with_64_sites_and_one_k_point_cm⁻¹": {"r²SCAN": 272, "HSE06": 275, "PBEsol": 260, "RPBE": 267}, "methods'_range_as_%_of_their_mean": 5.3}], "light_atoms_in_r²SCAN": [{"atom": "B#1", "neighbours_Å": {"Si#2": 2.03, "Si#3": 2.03, "Si#4": 2.031}, "principal_axes": [{"axis": "0.74 0.67 0.08", "force_constant_eV/Å²": 15.6, "own_wavenumber_cm⁻¹": 621, "quartiles_cm⁻¹": [680, 680, 680]}, {"axis": "-0.34 0.47 -0.81", "force_constant_eV/Å²": 15.4, "own_wavenumber_cm⁻¹": 617, "quartiles_cm⁻¹": [680, 680, 680]}, {"axis": "0.58 -0.58 -0.58", "force_constant_eV/Å²": 4.77, "own_wavenumber_cm⁻¹": 343, "quartiles_cm⁻¹": [280, 370, 400]}]}], "bonds_by_method_with_64_sites_and_one_k_point_Å": {"mean from B#1 to Si#2, Si#3 and Si#4": {"r²SCAN": 2.037, "HSE06": 2.04, "PBEsol": 2.028, "RPBE": 2.026}}, "host_crystal": {"primitive_cell_Å": ["2.7734 -2.7734 0.0000", "-2.7734 0.0000 -2.7734", "2.7734 2.7734 0.0000"], "supercell_matrices": {"64 sites": [[2, 4, 2], [2, 0, 2], [2, 0, -2]]}}, "run_times": ["r²SCAN relaxation, force constants and local modes, in VASP, in the small cell, on a 2×2×2 k-mesh (63 atoms): 12,467 s on 32 vCPUs (AMD EPYC).", "r²SCAN relaxation and displacements, in VASP, in the small cell (63 atoms): 3,205 s on 16 vCPUs (AMD EPYC).", "HSE06 relaxation and displacements, in VASP, in the small cell (63 atoms): 2,613 s on 32 vCPUs (Intel Xeon).", "PBEsol relaxation and displacements, in VASP, in the small cell (63 atoms): 1,066 s on 16 vCPUs (AMD EPYC).", "RPBE relaxation and displacements, in VASP, in the small cell (63 atoms): 1,400 s on 16 vCPUs (Intel Xeon).", "r²SCAN single point at another spin, in VASP, in the small cell, 2 runs (63 atoms): 90 to 191 s each on 16 vCPUs (AMD EPYC)."]}